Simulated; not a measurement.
{"formula": "YCoB4", "space_group": "I4/mmm", "property": "Bader charges", "method": {"name": "r²SCAN, with Bader's analysis of the density", "program": "our DFT code", "known_error": "In our tests on over 100 crystals, our DFT code's and VASP's mean charges of an element differed by 0.01 e in the median, and by about 0.3 e at most, in perchlorates, where our DFT code's match a calculation with all the electrons."}, "notes": ["Sites are numbered by element in the order of the structure's list, and are given only where an element's atoms differ by 0.05 e or more.", "A Bader charge is not an oxidation state: in a salt it's usually smaller, and in an alloy it also counts how the atoms share the space.", "Our own script averages the atoms' charges, and gives any maximum of the density on a bond between two like atoms of a non-metal or metalloid to those atoms.", "Electrons between the atoms, as in an electride, count as an atom's unless the density has a maximum there."], "structure": {"cell": {"a": 7.52, "c": 8.431}, "sites": [["Y", "4d", 0, 0.5, 0.25], ["Y", "4e", 0, 0, 0.2921], ["Co", "8i", 0.2261, 0, 0], ["B", "16l", 0.223, 0.3879, 0], ["B", "16m", 0.2298, 0.2298, 0.1505]], "relaxed_in": "r²SCAN", "starting_structure": "a guess, made by putting other elements into another crystal's structure, and relaxing or resizing it with learned potentials"}, "values": {"mean_charges_e": {"Y": 1.89, "Co": -0.05, "B": -0.46}, "charges_of_unlike_sites_e": {"B1": -0.41, "B2": -0.51}, "mean_basin_volumes_Å3": {"Y": 13.0, "Co": 11.2, "B": 8.8}}, "ground_state": {"method": "r²SCAN", "program": "our DFT code", "energy_above_hull_meV_per_atom": 0, "magnetic_order": "none"}, "run_times": {"this_property": ["Our DFT code, r²SCAN single point with Bader charges (24 atoms, 384 k-points): 19 s on 16 vCPUs (Intel Xeon)."]}}